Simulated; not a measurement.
{"formula": "NaAgF3", "space_group": "P2_1/c", "property": "altermagnetism and spin splitting", "method": {"name": "r²SCAN", "program": "dft", "known_error": "Its classing of a given order agreed with a second analysis for all 137 antiferromagnets in our tests, so it is as sure as the calculated order and structure."}, "notes": ["These values belong to the calculated collinear order, which may well not be the real one, and another order would have others.", "The remaining notes are on the crystal's structure and ground state.", "r²SCAN can choose the wrong magnetic order, or give one to a crystal that really has none."], "caution": "The crystal's structure or ground state is in some doubt; see the notes after the results.", "structure": {"cell": {"a": 5.671, "b": 5.854, "c": 9.851, "beta": 121.17}, "sites": [["Na", "4e", 0.2052, 0.057, 0.7203], ["Ag", "2a", 0, 0, 0], ["Ag", "2d", 0.5, 0, 0.5], ["F", "4e", 0.1674, 0.6795, 0.3892], ["F", "4e", 0.1442, 0.1859, 0.463], ["F", "4e", 0.4342, 0.1033, 0.2829]], "relaxed_in": "r²SCAN", "starting_structure": "a guess, made by putting other elements into another crystal's structure, and relaxing or resizing it with learned potentials"}, "values": {"is_altermagnet": false, "largest_spin_moment_within_a_sphere_μB": 0.5, "best_other_order_less_best_altermagnet_meV_per_magnetic_atom": -4.5}, "ground_state": {"method": "r²SCAN", "program": "dft", "energy_above_hull_meV_per_atom": 3, "magnetic_order": "antiferromagnetic"}, "notes_on_the_results": {"notes": ["In the calculated order, spins are opposed in half of the Ag1–Ag2 pairs at 4.08 Å and in half at 4.22 Å. An element's sites are numbered as they come in the structure. The real crystal's pattern can be another.", "It isn't an altermagnet, since a translation takes one spin's atoms to the other's, which makes the two spins' bands the same at every k-point. Of the orders that were searched, the best altermagnet lies 4.5 meV per Ag higher.", "The remaining notes are on the crystal's structure and ground state.", "Without a U, the gap in r²SCAN of a compound with moments on an open d shell can be several times too narrow."]}}